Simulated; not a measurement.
{"series": "Adsorption of SiH2Cl2 on the Cl-ended (100) faces of Si and Ge", "what_changes": "the share of Ge", "about": "These values are gathered from the members' own records, and the series may have further members that aren't given here. A pair of members is compared in the methods that have both. The methods disagree on it if two put it in opposite orders, each by more than any stated margin, and it's otherwise too close to tell if one is within that margin. Signs are counted likewise. A percentage is null where the mean size is within the margin. Agreement between methods doesn't show that they're right.", "quantities": [{"quantity": "adsorption energy, in eV", "methods_and_checks": ["Plane-wave PAW DFT, with one adsorbate in a periodic slab's cell. A learned potential proposed the poses, r²SCAN+rVV10 relaxed the best, and the other functionals took its lowest structure, which they relaxed again on metals and left as it was elsewhere, so another form may be lower in them. Each value is for the lowest structure found in which the adsorbate stays whole, counted from the clean slab and the free adsorbate, and is negative for binding. A member that reacted in every start, or in effect in its lowest structure, is missing. Reactions weren't searched for and no barrier was calculated, so a member with no remark on a lower product may be only metastable too. Members can also differ in their cell, as each one's coverage shows, and unlike surfaces in their slab's thickness and in how fully they're ended."], "members": [{"member": "Si(100)-(2×1), with one Cl on each dimer atom", "note": "0.8 per nm²; no bond to the surface; its class is unchecked against measurements", "r²SCAN+rVV10": -0.24, "rev-vdW-DF2": -0.22, "RPBE-D3": -0.23, "HSE06-D3": -0.31, "ωB97M-V": -0.28}, {"member": "Si₀.₅Ge₀.₅(100)-(2×1), with one Cl on each dimer atom", "note": "0.8 per nm²; no bond to the surface; its class is unchecked against measurements", "r²SCAN+rVV10": -0.24, "rev-vdW-DF2": -0.22, "RPBE-D3": -0.23, "HSE06-D3": -0.32, "ωB97M-V": -0.29}, {"member": "Ge(100)-(2×1), with one Cl on each dimer atom", "note": "0.8 per nm²; no bond to the surface; its class is unchecked against measurements", "r²SCAN+rVV10": -0.25, "rev-vdW-DF2": -0.22, "RPBE-D3": -0.22, "HSE06-D3": -0.32, "ωB97M-V": -0.3}], "agreement": {"margin": 0.05, "all methods": {"on_each_member's_sign": {"agree": 3, "disagree": 0}, "on_each_pair's_order": {"agree": 0, "disagree": 0, "too_close_to_tell": 3}}, "rev-vdW-DF2 against r²SCAN+rVV10": {"on_each_member's_sign": {"agree": 3, "disagree": 0}, "on_each_pair's_order": {"agree": 0, "disagree": 0, "too_close_to_tell": 3}, "mean_difference": 0.0233, "mean_absolute_difference_as_percent_of_the_mean_size": 9.6, "mean_absolute_difference_in_changes_between_members_as_percent_of_their_mean_size": null}, "RPBE-D3 against r²SCAN+rVV10": {"on_each_member's_sign": {"agree": 3, "disagree": 0}, "on_each_pair's_order": {"agree": 0, "disagree": 0, "too_close_to_tell": 3}, "mean_difference": 0.0167, "mean_absolute_difference_as_percent_of_the_mean_size": 6.8, "mean_absolute_difference_in_changes_between_members_as_percent_of_their_mean_size": null}, "HSE06-D3 against r²SCAN+rVV10": {"on_each_member's_sign": {"agree": 3, "disagree": 0}, "on_each_pair's_order": {"agree": 0, "disagree": 0, "too_close_to_tell": 3}, "mean_difference": -0.0733, "mean_absolute_difference_as_percent_of_the_mean_size": 30.1, "mean_absolute_difference_in_changes_between_members_as_percent_of_their_mean_size": null}, "ωB97M-V against r²SCAN+rVV10": {"on_each_member's_sign": {"agree": 3, "disagree": 0}, "on_each_pair's_order": {"agree": 0, "disagree": 0, "too_close_to_tell": 3}, "mean_difference": -0.0467, "mean_absolute_difference_as_percent_of_the_mean_size": 19.2, "mean_absolute_difference_in_changes_between_members_as_percent_of_their_mean_size": null}}}]}